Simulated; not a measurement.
{"formula": "Ba3Rh2MoO9", "space_group": "P6_3/mmc", "property": "Bader charges", "method": {"name": "r²SCAN, with Bader's analysis of the density", "program": "our DFT code", "known_error": "In our tests on over 100 crystals, our DFT code's and VASP's mean charges of an element differed by 0.01 e in the median, and by about 0.3 e at most, in perchlorates, where our DFT code's match a calculation with all the electrons."}, "notes": ["Sites are numbered by element in the order of the structure's list, and are given only where an element's atoms differ by 0.05 e or more.", "A Bader charge is not an oxidation state: in a salt it's usually smaller, and in an alloy it also counts how the atoms share the space.", "Our own script averages the atoms' charges, and gives any maximum of the density on a bond between two like atoms of a non-metal or metalloid to those atoms.", "The remaining notes are on the crystal's structure and ground state.", "In our tests on compounds of Rh, Ir, Pd, Pt or Au with oxygen or a halogen, the gap in r²SCAN was typically 30 to 50% narrower than HSE06's, which may itself be too wide."], "values": {"mean_charges_e": {"Ba": 1.62, "Rh": 1.36, "Mo": 2.75, "O": -1.15}, "charges_of_unlike_sites_e": {"O1": -1.08, "O2": -1.18}, "mean_basin_volumes_Å3": {"Ba": 21.6, "Rh": 11.4, "Mo": 8.5, "O": 11.9}}, "structure": {"cell": {"a": 5.721, "c": 14.302}, "sites": [["Ba", "2b", 0, 0, 0.25], ["Ba", "4f", "1/3", "2/3", 0.0971], ["Rh", "4f", "1/3", "2/3", 0.6561], ["Mo", "2a", 0, 0, 0], ["O", "6h", 0.515, 0.03, 0.25], ["O", "12k", 0.1592, 0.3184, 0.5768]], "relaxed_in": "r²SCAN", "starting_structure": "a guess, made by putting other elements into another crystal's structure, and relaxing or resizing it with learned potentials"}, "ground_state": {"method": "r²SCAN", "program": "our DFT code", "energy_above_hull_meV_per_atom": 0, "magnetic_order": "none"}, "run_times": {"this_property": ["Our DFT code, r²SCAN single point with Bader charges (30 atoms, 147 k-points): 38 s on 4 vCPUs (AMD EPYC)."]}}